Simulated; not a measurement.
{"formula": "Ba3Ho2WO9", "space_group": "P-3m1", "property": "Bader charges", "method": {"name": "r²SCAN, with Bader's analysis of the density", "program": "our DFT code", "known_error": "In our tests on ten compounds of lanthanides with 4f in the core, our DFT code's charge on the lanthanide was 0.03 to 0.08 e higher than VASP's, and no other element's differed by more."}, "notes": ["Sites are numbered by element in the order of the structure's list, and are given only where an element's atoms differ by 0.05 e or more.", "A Bader charge is not an oxidation state: in a salt it's usually smaller, and in an alloy it also counts how the atoms share the space.", "Our own script averages the atoms' charges, and gives any maximum of the density on a bond between two like atoms of a non-metal or metalloid to those atoms.", "The values leave out spin–orbit coupling.", "The remaining notes are on the crystal's structure and ground state.", "Ho is calculated as trivalent, with its 4f electrons held in the core, so their moment and levels are left out. Its PAW file is pslibrary's, regenerated with an added f projector that was set by agreement with VASP.", "The gap in r²SCAN is usually too narrow, but the 4f levels that are left out, above all Pr's and Tb's, can really lie inside a wide gap, and make the real one narrower still.", "The ground state's values with spin–orbit coupling are our DFT code's without it, plus the changes that VASP finds in r²SCAN, since our DFT code can't add it with our PAW files that hold 4f electrons in the core."], "structure": {"cell": {"a": 6.02, "c": 7.353}, "sites": [["Ba", "1a", 0, 0, 0], ["Ba", "2d", "1/3", "2/3", 0.3146], ["Ho", "2d", "1/3", "2/3", 0.8294], ["W", "1b", 0, 0, 0.5], ["O", "3e", 0.5, 0, 0], ["O", "6i", 0.1517, 0.8483, 0.6499]], "relaxed_in": "r²SCAN", "starting_structure": "a guess, made by putting other elements into another crystal's structure, and relaxing or resizing it with learned potentials"}, "values": {"mean_charges_e": {"Ba": 1.59, "Ho": 2.14, "W": 3.15, "O": -1.36}, "charges_of_unlike_sites_e": {"O1": -1.43, "O2": -1.32}, "mean_basin_volumes_Å3": {"Ba": 23.5, "Ho": 12.5, "W": 8.5, "O": 14.1}}, "ground_state": {"method": "r²SCAN", "program": "our DFT code", "energy_above_hull_meV_per_atom": 0, "magnetic_order_without_4f_moments": "none"}, "run_times": {"this_property": ["Our DFT code, r²SCAN single point with Bader charges (15 atoms, 144 k-points): 15 s on 4 vCPUs (AMD EPYC)."]}}